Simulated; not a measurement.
{"formula": "Y5Mn2Bi", "space_group": "I4/mcm", "property": "altermagnetism and spin splitting", "method": {"name": "r²SCAN", "program": "dft", "known_error": "Its classing of a given order agreed with a second analysis for all 137 antiferromagnets in our tests, so it is as sure as the calculated order and structure."}, "notes": ["These values belong to the calculated collinear order, which may well not be the real one, and another order would have others.", "In the calculated order, spins are parallel out to 6.32 Å, and opposed in all of the Mn–Mn pairs at 7.03 Å and in 1/3 at 7.28 Å. The real crystal's pattern can be another.", "The values leave out spin–orbit coupling.", "The remaining notes are on the crystal's structure and ground state.", "r²SCAN can give a metal moments that are too large, or that the real one lacks, and can choose the wrong order."], "caution": "The crystal's structure or ground state is in some doubt; see the notes after the results.", "structure": {"cell": {"a": 8.034, "c": 13.455}, "sites": [["Y", "4c", 0, 0, 0], ["Y", "16l", 0.1582, 0.6582, 0.1447], ["Mn", "8h", 0.3721, 0.8721, 0], ["Bi", "4a", 0, 0, 0.25]], "relaxed_in": "r²SCAN", "starting_structure": "a guess, made by putting other elements into another crystal's structure, and relaxing or resizing it with learned potentials"}, "values": {"is_altermagnet": false, "largest_spin_moment_within_a_sphere_μB": 3.85, "best_other_order_less_best_altermagnet_meV_per_magnetic_atom": -246}, "ground_state": {"method": "r²SCAN", "program": "dft", "energy_above_hull_meV_per_atom": 67, "magnetic_order": "antiferromagnetic", "kind_of_order_is_decided_in_this_method": false}, "notes_on_the_results": {"notes": ["It isn't an altermagnet, since a translation takes one spin's atoms to the other's, which makes the two spins' bands the same at every k-point. Of the orders that were searched, the best altermagnet lies 246 meV per Mn higher. That compares the best order of each sort on the structure and k-points of the search's rougher runs, and so leaves out what each gains by relaxing.", "The remaining notes are on the crystal's structure and ground state.", "The magnetic order is undecided, since the lowest states are too close to rank with confidence.", "Against the structure on which the magnetic orders were first compared, the lowest one's relaxation strains the crystal by up to 3.4%."]}}